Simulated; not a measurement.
{"formula": "Nb2SiS10", "space_group": "P2_12_12", "property": "band gap", "method": {"name": "HSE06, without phonons or spin–orbit coupling", "program": "dft", "known_error": "We have no test on such magnets, and in our tests on 44 magnetic insulators of 3d metals HSE06 missed the measured gap by 0.7 eV on average."}, "notes": ["An atomic sphere holds only a third to three quarters of a 4d or 5d ion's spin.", "Coordinates of k are in the reciprocal axes of the conventional cell.", "The remaining notes are on the crystal's structure and ground state.", "r²SCAN+rVV10 can choose the wrong magnetic order, or give one to a crystal that really has none."], "caution": "Some of these results are doubtful; see the notes after them.", "values": {"band_gap_eV": 1.14, "gap_type": "indirect", "valence_top_at": "zone-boundary point k = (0.5, 0.5, 0)", "conduction_bottom_at": "zone-boundary point k = (0.5, 0, 0.5)", "least_direct_gap_eV": 1.18, "least_direct_gap_at": "zone-boundary point k = (0.5, 0, 0)", "sizes_of_the_largest_moments_within_atomic_spheres_μB": {"Nb": 0.29}}, "structure": {"cell": {"a": 13.152, "b": 13.803, "c": 7.051}, "sites": [["Nb", "4c", 0.0779, 0.2424, 0.4249], ["Nb", "4c", 0.2016, 0.7488, 0.4278], ["Si", "4c", 0.0587, 0.6539, 0.1054], ["S", "4c", 0.0581, 0.6211, 0.4027], ["S", "4c", 0.0628, 0.818, 0.65], ["S", "4c", 0.066, 0.8805, 0.3854], ["S", "4c", 0.0726, 0.5304, 0.9256], ["S", "4c", 0.071, 0.2618, 0.0671], ["S", "4c", 0.1507, 0.3513, 0.6747], ["S", "4c", 0.1728, 0.1106, 0.5929], ["S", "4c", 0.194, 0.7308, 0.0685], ["S", "4c", 0.2018, 0.3803, 0.4057], ["S", "4c", 0.2255, 0.1368, 0.3234]], "relaxed_in": "r²SCAN+rVV10", "starting_structure": "a guess, made by putting other elements into another crystal's structure, and relaxing or resizing it with learned potentials"}, "ground_state": {"method": "r²SCAN+rVV10", "program": "dft", "energy_above_hull_meV_per_atom": 27, "band_gap_eV": 0.59, "magnetic_order": "antiferromagnetic"}, "notes_on_the_results": {"notes": ["HSE06 can hold up moments and open a false gap in a compound of a 4d or 5d metal that is really a metal, as many ruthenates and molybdates are."]}, "run_times": {"this_property": ["HSE06 single point with band energies (52 atoms, 4 k-points, bands at 8 k-points, spin-polarised): 2.6 min on 32 vCPUs (AMD EPYC)."]}}